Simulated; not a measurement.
{"material": "Fddd SrN₆(011) on Pnma LaLuO₃(001)", "family": "junctions of semiconductors and insulators", "design": {"substrate": "LaLuO3", "film": "SrN6", "fit": 1}, "method": "One abrupt interface between two stoichiometric slabs in vacuum, at 0 K, with the film strained to the substrate. Indices are on the axes of each space group's standard setting. Each crystal was relaxed beforehand in r²SCAN+rVV10 in VASP. The learned potential PET-MAD ranked its faces and endings, and with D3 chose the arrangement, and but for magnetic metals and some other magnets set the film's thinning and inner displacements and each slab's far face, which DFT holds as they are. r²SCAN+rVV10 in our DFT code (PAW, 480 eV, dipole correction) relaxed up to 6 Å on each side of the interface, and the same atoms of each slab alone, for up to three pairs of endings. The values are those of the pair with the highest work of separation less the cost of its two cuts, which is the potential's less what the bare slabs gain in DFT. Band edges are those of the unstrained bulk crystals in HSE06, plus any spin–orbit shift from r²SCAN in VASP, lined up by the atoms' potentials in each slab's middle, and followed to the interface along any field there.", "check_against_measurements": {"summary": "The valence offsets were compared with published measurements on 103 pairs, whatever face was measured, and the conduction offsets on 40, many of them derived from measured gaps. They were 0.91 and 0.93 eV off (root mean square). Half of the valence offsets were within 0.38 eV, but 19 missed by over 1 eV, and the worst by 3.9 eV. Sorted afterwards, those with a face that is said to be made neutral by a partly filled plane, or with a warning of a field, did no better than predicting no change, and those with a gap of over 6 eV were about 1.2 eV off. The work and the dipole are unchecked. About a fifth of the library was added after this comparison: most of its magnets, ordered alloys and semimetals, every crystal of over 24 atoms, and those with Pr, Nd or a noble gas.", "properties": {"valence offset": {"bar": "missed, with a mean error in a change of 0.92 eV, against a bar of 0.35 and 1.76 for predicting no change", "least_change_taken_as_resolved": "0.95 eV"}, "conduction offset": {"bar": "missed, with a mean error in a change of 0.70 eV, against a bar of 0.35 and 1.42 for predicting no change", "least_change_taken_as_resolved": "0.95 eV"}}}, "known_limit": "Where our DFT code holds a lanthanide's 4f shell in the core, it uses pslibrary's PAW files with an added f projector. That projector was set by agreement with VASP, so a repeat in VASP isn't wholly independent. Our DFT code often warns that a k-mesh, which is shifted off Γ, lacks the crystal's symmetry. For 107 bulk crystals with that warning, the HSE06 gaps were within 0.1 eV of VASP's. Its effect on the slabs is untested.", "warnings": ["The 4f electrons of Lu are held in the core, as for a trivalent atom, by pslibrary's PAW files with an added f projector that was set by agreement with VASP.", "Nothing tests how far the two crystals would react in time, or whether this interface could be grown. Other faces, endings or oxygen contents can give very different values."], "caution": "Some of these results are doubtful; see the notes after them.", "substrate": {"formula": "LaLuO3", "space_group": "Pnma", "lattice_lengths_A": [5.956, 8.295, 5.778], "face": "(001)", "cells_in_the_ending": 1, "outer_planes_before_relaxing": "O₂, O at 0.5 Å, La₂Lu₂ at 1.1 Å, O at 1.8 Å", "on_the_relaxed_bare_face": "each element's outermost atom lies at a depth of 0.0 Å for O, 0.7 Å for La and 0.9 Å for Lu", "hse06_gap_eV": 6.56, "r2scan_rvv10_gap_without_spin_orbit_coupling_eV": 5.11, "spin_orbit_coupling_included": true, "bare_ionisation_energy_eV": 6.14, "bare_electron_affinity_eV": -0.42}, "film": {"formula": "SrN6", "space_group": "Fddd", "lattice_lengths_A": [6.105, 11.567, 11.611], "face": "(011)", "cells_in_the_ending": 1, "outer_planes_before_relaxing": "N₂, N₂ at 0.5 Å, N₂ at 1.1 Å, Sr₂ at 1.6 Å", "on_the_relaxed_bare_face": "each element's outermost atom lies at a depth of 0.0 Å for N and 1.5 Å for Sr", "note": "The lattice lengths are the unstrained crystal's, and the bare levels the strained film's.", "hse06_gap_eV": 4.91, "r2scan_rvv10_gap_without_spin_orbit_coupling_eV": 4.04, "spin_orbit_coupling_included": true, "bare_ionisation_energy_eV": 7.27, "bare_electron_affinity_eV": 2.36}, "fit": "1 cell of SrN₆(011) on 1 of LaLuO₃(001), with [100] along [100], in 49.4 Å² and 140 atoms; the film is strained by +1.2% and −2.4% in the plane and +1.7% along its normal", "values": {"valence_offset_eV": -0.12, "conduction_offset_eV": -1.77, "work_of_separation_J_per_m2": 1.25, "shortest_distance_across_A": 2.41, "interface_dipole_eV": 1.01, "alignment": "between types I and II, as the two valence edges are nearly level"}, "standard_errors": {}, "definitions": {"valence_offset_eV": "The film's valence edge less the substrate's.", "conduction_offset_eV": "The film's conduction edge less the substrate's.", "work_of_separation_J_per_m2": "The energy to part the interface into two relaxed slabs, with the film still strained.", "shortest_distance_across_A": "The shortest distance between an atom of the substrate and one of the film.", "interface_dipole_eV": "How far joining raises the film's levels against the substrate's, from where a common vacuum level puts them."}, "search": ["the learned potential PET-MAD, with D3's dispersion, relaxed 32 placings, and has a work of separation of 1.26 J/m² for this one", "LaLuO₃ ends, before relaxing and in one cell of its face, in O₂, O at 0.5 Å, La₂Lu₂ at 1.1 Å, O at 1.8 Å", "SrN₆ ends, before relaxing and in one cell of its face, in N₂, N₂ at 0.5 Å, N₂ at 1.1 Å, Sr₂ at 1.6 Å"], "other_endings": [], "bonding": "shortest distance across 2.41 Å (N–Lu, the film's atom first); contacts within 1.17 times their covalent radii and 0.7 Å of both atoms' shortest: N–Lu 6.1 per nm² at 2.41–3.00 Å, Sr–O 4.0 per nm² at 2.48 Å, N–La 6.1 per nm² at 2.86–3.12 Å", "structure": {"cell_A": [[5.956, 0.0, 0.0], [0.0, 8.295, 0.0], [0.0, 0.0, 53.76]], "symbols": "O O O La Lu Lu La O O O O O O La Lu Lu La O O O O O O La Lu Lu La O O O O O O La Lu Lu La O O O O O O La Lu Lu La O O O O O O La Lu Lu La O O O O O O La Lu Lu La O O O N N N N N N Sr Sr N N N N N N N N N N N N Sr Sr N N N N N N N N N N N N Sr Sr N N N N N N N N N N N N Sr Sr N N N N N N N N N N N N Sr Sr N N N N N N", "substrate_atoms": 70, "positions_from_the_learned_potential_A": [[2.16, 3.97, 7.01], [2.16, 0.17, 7.01], [0.39, 6.22, 7.41], [3.18, 2.07, 7.76], [0.2, 8.27, 7.88], [0.2, 4.17, 7.88], [2.84, 6.22, 7.59], [5.61, 2.07, 8.09], [4.22, 4.7, 8.94], [4.22, 7.74, 8.94], [1.04, 4.44, 9.76], [1.04, 7.99, 9.76], [2.7, 2.07, 10.02], [5.63, 6.22, 10.59], [3.0, 8.28, 10.68], [3.0, 4.16, 10.68], [0.31, 2.07, 10.81], [3.26, 6.22, 11.39], [4.75, 3.59, 11.86], [4.75, 0.56, 11.87], [1.8, 3.64, 12.47], [1.8, 0.51, 12.47], [0.28, 6.22, 12.92], [3.27, 2.07, 13.52], [0.0, 0.0, 13.6], [0.0, 4.15, 13.6], [2.69, 6.22, 13.68], [5.67, 2.07, 14.27], [4.15, 4.66, 14.73], [4.15, 7.78, 14.73], [1.18, 4.66, 15.36], [1.18, 7.78, 15.36], [2.7, 2.07, 15.81], [5.67, 6.22, 16.41], [2.98, 0.0, 16.49], [2.98, 4.15, 16.49], [0.29, 2.07, 16.57], [3.26, 6.22, 17.16], [4.78, 3.64, 17.62], [4.78, 0.51, 17.62], [1.8, 3.64, 18.24], [1.8, 0.51, 18.24], [0.28, 6.22, 18.7], [3.27, 2.07, 19.3], [0.0, 0.0, 19.37], [0.0, 4.15, 19.37], [2.69, 6.22, 19.45], [5.67, 2.07, 20.05], [4.15, 4.66, 20.51], [4.15, 7.78, 20.51], [1.22, 4.71, 21.09], [1.21, 7.75, 21.1], [2.7, 2.07, 21.59], [5.65, 6.22, 22.19], [2.97, 8.28, 22.27], [2.97, 4.15, 22.26], [0.32, 2.05, 22.41], [3.27, 6.22, 22.98], [4.89, 3.78, 23.21], [4.88, 0.35, 23.25], [1.85, 3.63, 24.06], [1.82, 0.51, 24.05], [0.35, 6.22, 24.53], [3.29, 2.04, 25.17], [5.88, 8.29, 25.13], [5.87, 4.15, 25.05], [2.78, 6.2, 25.27], [5.61, 2.07, 25.37], [4.03, 4.45, 26.13], [3.94, 8.07, 26.12], [0.8, 4.83, 46.75], [1.21, 0.67, 46.74], [1.76, 5.36, 46.38], [0.25, 1.21, 46.37], [2.75, 5.88, 45.99], [5.22, 1.73, 45.99], [4.73, 4.28, 45.23], [3.24, 0.13, 45.22], [5.36, 6.87, 44.73], [2.62, 2.72, 44.73], [0.29, 7.38, 44.17], [1.73, 3.24, 44.18], [1.18, 7.92, 43.64], [0.85, 3.79, 43.64], [3.87, 0.59, 42.69], [4.11, 4.74, 42.69], [4.77, 1.11, 42.13], [3.22, 5.25, 42.12], [5.65, 1.58, 41.53], [2.34, 5.73, 41.52], [1.8, 0.17, 41.09], [0.23, 4.32, 41.08], [2.34, 2.9, 40.66], [5.65, 7.04, 40.64], [3.27, 3.22, 40.03], [4.71, 7.38, 40.02], [4.23, 3.55, 39.42], [3.75, 7.7, 39.42], [0.76, 5.08, 38.59], [1.25, 0.91, 38.59], [1.72, 5.41, 37.98], [0.29, 1.24, 37.98], [2.67, 5.71, 37.36], [5.32, 1.56, 37.36], [4.78, 4.3, 36.92], [3.21, 0.15, 36.92], [5.31, 7.03, 36.49], [2.67, 2.88, 36.47], [0.29, 7.35, 35.86], [1.73, 3.21, 35.85], [1.25, 7.68, 35.26], [0.78, 3.53, 35.25], [3.74, 0.92, 34.42], [4.23, 5.05, 34.42], [4.7, 1.25, 33.82], [3.27, 5.37, 33.82], [5.65, 1.55, 33.2], [2.34, 5.7, 33.19], [1.8, 0.13, 32.75], [0.23, 4.28, 32.75], [2.36, 2.68, 32.29], [5.68, 6.84, 32.13], [3.23, 3.17, 31.7], [4.78, 7.4, 31.64], [4.12, 3.7, 31.13], [3.88, 7.98, 31.17], [0.95, 4.55, 30.18], [1.2, 0.71, 30.09], [1.8, 5.18, 29.7], [0.31, 1.19, 29.52], [2.66, 5.78, 29.17], [5.37, 1.65, 28.9], [4.68, 4.16, 28.6], [3.32, 8.28, 28.6], [5.5, 6.68, 28.57], [2.48, 2.47, 27.77], [0.33, 7.11, 27.84], [1.73, 3.33, 27.48], [1.15, 7.58, 27.12], [1.03, 4.21, 27.18]], "relaxed_positions_A": [[2.16, 3.97, 7.01], [2.16, 0.17, 7.01], [0.39, 6.22, 7.41], [3.18, 2.07, 7.76], [0.2, 8.27, 7.88], [0.2, 4.17, 7.88], [2.84, 6.22, 7.59], [5.61, 2.07, 8.09], [4.22, 4.7, 8.94], [4.22, 7.74, 8.94], [1.04, 4.44, 9.76], [1.04, 7.99, 9.76], [2.7, 2.07, 10.02], [5.63, 6.22, 10.59], [3.0, 8.28, 10.68], [3.0, 4.16, 10.68], [0.31, 2.07, 10.81], [3.26, 6.22, 11.39], [4.75, 3.59, 11.86], [4.75, 0.56, 11.87], [1.8, 3.64, 12.47], [1.8, 0.51, 12.47], [0.28, 6.22, 12.92], [3.27, 2.07, 13.52], [0.0, 0.0, 13.6], [0.0, 4.15, 13.6], [2.69, 6.22, 13.68], [5.67, 2.07, 14.27], [4.15, 4.66, 14.73], [4.15, 7.78, 14.73], [1.18, 4.66, 15.36], [1.18, 7.78, 15.36], [2.7, 2.07, 15.81], [5.67, 6.22, 16.41], [2.98, 0.0, 16.49], [2.98, 4.15, 16.49], [0.29, 2.07, 16.57], [3.26, 6.22, 17.16], [4.78, 3.64, 17.62], [4.78, 0.51, 17.62], [1.8, 3.64, 18.24], [1.8, 0.51, 18.24], [0.28, 6.22, 18.7], [3.27, 2.07, 19.3], [0.0, 0.0, 19.37], [0.0, 4.15, 19.37], [2.69, 6.22, 19.45], [5.67, 2.07, 20.05], [4.15, 4.66, 20.51], [4.15, 7.78, 20.51], [1.19, 4.68, 21.11], [1.19, 7.78, 21.12], [2.71, 2.07, 21.63], [5.67, 6.23, 22.18], [2.97, 8.28, 22.26], [2.97, 4.15, 22.26], [0.31, 2.05, 22.37], [3.26, 6.22, 22.95], [4.85, 3.74, 23.27], [4.84, 0.39, 23.31], [1.84, 3.67, 24.06], [1.81, 0.49, 24.05], [0.32, 6.22, 24.56], [3.3, 2.05, 25.1], [5.89, 8.31, 25.12], [5.88, 4.15, 25.05], [2.81, 6.22, 25.23], [5.63, 2.08, 25.47], [4.05, 4.48, 26.16], [3.96, 8.06, 26.15], [0.82, 4.78, 46.71], [1.23, 0.62, 46.69], [1.78, 5.31, 46.34], [0.27, 1.16, 46.33], [2.77, 5.83, 45.95], [5.24, 1.69, 45.95], [4.75, 4.23, 45.18], [3.26, 0.08, 45.18], [5.37, 6.82, 44.69], [2.64, 2.67, 44.69], [0.3, 7.33, 44.13], [1.75, 3.19, 44.13], [1.2, 7.87, 43.59], [0.86, 3.74, 43.6], [3.89, 0.54, 42.65], [4.13, 4.69, 42.64], [4.78, 1.06, 42.09], [3.24, 5.2, 42.08], [5.67, 1.53, 41.49], [2.36, 5.68, 41.48], [1.81, 0.12, 41.05], [0.25, 4.27, 41.04], [2.35, 2.85, 40.61], [5.67, 6.99, 40.6], [3.29, 3.17, 39.98], [4.73, 7.33, 39.98], [4.24, 3.5, 39.38], [3.77, 7.65, 39.37], [0.78, 5.03, 38.55], [1.27, 0.86, 38.54], [1.74, 5.36, 37.94], [0.31, 1.19, 37.94], [2.69, 5.66, 37.32], [5.33, 1.51, 37.31], [4.79, 4.25, 36.88], [3.22, 0.1, 36.88], [5.33, 6.98, 36.45], [2.69, 2.83, 36.43], [0.31, 7.3, 35.82], [1.75, 3.16, 35.81], [1.27, 7.63, 35.22], [0.79, 3.48, 35.21], [3.76, 0.87, 34.38], [4.25, 5.0, 34.38], [4.72, 1.2, 33.78], [3.29, 5.32, 33.77], [5.67, 1.5, 33.15], [2.36, 5.65, 33.15], [1.81, 0.08, 32.71], [0.25, 4.23, 32.71], [2.38, 2.63, 32.3], [5.69, 6.77, 32.11], [3.25, 3.14, 31.69], [4.8, 7.36, 31.63], [4.12, 3.68, 31.11], [3.92, 7.97, 31.16], [0.98, 4.52, 30.19], [1.23, 0.7, 30.13], [1.82, 5.18, 29.73], [0.33, 1.2, 29.57], [2.67, 5.81, 29.21], [5.4, 1.67, 28.97], [4.69, 4.17, 28.53], [3.35, 8.3, 28.54], [5.52, 6.69, 28.58], [2.51, 2.48, 27.81], [0.35, 7.13, 27.85], [1.77, 3.33, 27.5], [1.15, 7.62, 27.13], [1.07, 4.21, 27.17]], "largest_force_eV_per_A": 0.112}, "notes_on_the_results": {"warnings": ["In the joined cell, through much of the slab of SrN₆, some distances between neighbours have changed by about 0.3 Å beyond any strain, so it may no longer have the structure that is named."]}, "run_times": ["structure search with the learned potential PET-MAD and D3 (140 atoms): 478 s on 16 vCPUs (AMD EPYC).", "r²SCAN+rVV10 potentials and edges of a bulk crystal in our DFT code (20 atoms): 13 s on 16 vCPUs (AMD EPYC).", "HSE06 band edges of a bulk crystal in our DFT code (20 atoms): 108 s on 60 vCPUs (AMD EPYC).", "r²SCAN+rVV10 potentials and edges of a bulk crystal in our DFT code (14 atoms): 7 s on 16 vCPUs (AMD EPYC).", "HSE06 band edges of a bulk crystal in our DFT code (14 atoms): 13 s on 16 vCPUs (AMD EPYC).", "r²SCAN+rVV10 relaxation of a slab in our DFT code, 2 runs (70 to 140 atoms): 278 to 1,776 s each on 16 vCPUs (AMD EPYC).", "r²SCAN+rVV10 single point of a slab in our DFT code, 2 runs (70 to 140 atoms): 119 to 624 s each on 16 vCPUs (AMD EPYC, Intel Xeon).", "r²SCAN+rVV10 relaxation of a slab in our DFT code (70 atoms): 38 s on 16 vCPUs (AMD EPYC).", "r²SCAN+rVV10 single point of a slab in our DFT code (70 atoms): 33 s on 16 vCPUs (AMD EPYC)."]}